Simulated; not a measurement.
{"formula": "La2SiO4Te", "space_group": "Pbcm", "property": "phonon spectrum", "method": {"name": "harmonic phonons by finite displacements in r²SCAN", "program": "The DFT code for the forces and phonopy 4.13 for the interpolation, with our own scripts for the force constants and sums", "known_error": "In our tests of r²SCAN on insulators without moments, the highest optical frequency at Γ, without any longitudinal shift, was typically 1.3% from the measured one (91 crystals) and the entropy at 298 K 1.2% (62), with nine in ten within about 6 and 4%, but one soft polar mode was 30% too low."}, "notes": ["The force constants are from frozen waves at 8 distinct wavevectors, on a superlattice that is at least 12 Å across.", "The LO–TO splitting is from Born charges and ε∞ found by perturbation theory with r²SCAN.", "The optical frequencies at Γ are without the shift of the longitudinal modes.", "The sums over the modes are given whether or not the crystal survives to each temperature, and leave out anharmonicity and thermal expansion.", "An instability between the calculated wavevectors could be missed, as could a weak one to a uniform strain.", "The Debye temperature is that of a Debye spectrum with the same mean frequency, and can lie far from the usual one, which rests on the sound waves.", "The dispersion's lines are in the reciprocal axes of the conventional cell, and run from Γ up to the wave that doubles the primitive cell. A point with * is interpolated, which is least sure for the lowest branches, and can make a real mode imaginary. At ζ = 0 the longitudinal modes have their shift for that direction. Only the lowest and the highest modes are listed, and … stands for the rest.", "Wavevectors q are in the reciprocal axes of the conventional cell.", "The values leave out spin–orbit coupling.", "The remaining notes are on the crystal's structure and ground state.", "The gap in r²SCAN is typically 20 to 30% too narrow, by our tests."], "structure": {"cell": {"a": 6.433, "b": 7.373, "c": 11.386}, "sites": [["La", "4c", 0.1114, 0.25, 0], ["La", "4d", 0.3895, 0.5423, 0.25], ["Si", "4c", 0.6131, 0.25, 0], ["O", "8e", 0.2351, 0.5814, 0.0358], ["O", "8e", 0.4547, 0.2273, 0.613], ["Te", "4d", 0.0986, 0.932, 0.25]], "relaxed_in": "r²SCAN", "starting_structure": "a guess, made by putting other elements into another crystal's structure, and relaxing or resizing it with learned potentials"}, "values": {"has_imaginary_modes": false, "highest_frequency_cm-1": 953, "optical_frequencies_at_gamma_cm-1": [48, 57, 57, 64, 66, 84, 84, 91, 94, 95, 96, 97, 98, 98, 99, 102, 104, 105, 111, 113, 117, 119, 119, 125, 126, 135, 136, 136, 136, 139, 159, 163, 169, 173, 176, 188, 195, 201, 212, 219, 223, 224, 224, 228, 248, 250, 251, 251, 257, 263, 272, 272, 274, 280, 295, 321, 324, 341, 345, 347, 367, 419, 428, 436, 447, 449, 452, 471, 496, 504, 508, 510, 530, 531, 532, 533, 556, 798, 804, 810, 811, 811, 813, 825, 827, 888, 895, 897, 898, 898, 902, 902, 931], "highest_longitudinal_frequency_at_gamma_cm-1": 947, "frequencies_at_zone_boundary_cm-1": {"q = (0, 0, 1/2)": [38, 38, 40, 40, 55, 55, 71, 71, 74, 74, 91, 91, 98, 98, 98, 98, 100, 100, 102, 102, 111, 111, 112, 112, 129, 129, 131, 131, 133, 133, 138, 138, 145, 145, 168, 168, 171, 171, 191, 191, 206, 206, 221, 221, 226, 226, 246, 246, 253, 253, 258, 258, 272, 272, 282, 282, 287, 287, 325, 325, 343, 343, 359, 359, 434, 434, 439, 439, 450, 450, 481, 481, 507, 507, 530, 530, 533, 533, 546, 546, 807, 807, 811, 811, 818, 818, 825, 825, 891, 891, 900, 900, 900, 900, 926, 926], "q = (1/2, 0, 0)": [46, 48, 58, 63, 63, 64, 65, 76, 82, 86, 87, 93, 96, 96, 98, 99, 106, 111, 112, 116, 118, 118, 119, 122, 126, 128, 133, 135, 137, 139, 146, 155, 160, 162, 174, 175, 182, 185, 192, 196, 200, 208, 226, 236, 238, 239, 244, 246, 247, 249, 256, 264, 265, 268, 276, 280, 283, 297, 323, 325, 330, 342, 344, 345, 406, 422, 424, 431, 442, 449, 465, 479, 507, 515, 516, 530, 540, 554, 554, 556, 798, 804, 811, 811, 812, 815, 822, 824, 881, 891, 895, 897, 898, 911, 912, 953], "q = (1/2, 0, 1/2)": [49, 49, 57, 57, 74, 74, 76, 76, 76, 76, 89, 89, 100, 100, 101, 101, 104, 104, 114, 114, 114, 114, 122, 122, 130, 130, 136, 136, 140, 140, 147, 147, 167, 167, 172, 172, 176, 176, 190, 190, 204, 204, 230, 230, 245, 245, 248, 248, 253, 253, 260, 260, 264, 264, 270, 270, 290, 290, 324, 324, 338, 338, 344, 344, 418, 418, 424, 424, 455, 455, 462, 462, 512, 512, 527, 527, 546, 546, 554, 554, 806, 806, 810, 810, 815, 815, 818, 818, 885, 885, 896, 896, 906, 906, 928, 928], "q = (0, 1/2, 0)": [55, 55, 57, 57, 75, 75, 75, 75, 79, 79, 86, 86, 86, 86, 89, 89, 100, 100, 104, 104, 109, 109, 116, 116, 118, 118, 127, 127, 134, 134, 144, 144, 152, 152, 155, 155, 187, 187, 215, 215, 216, 216, 219, 219, 221, 221, 231, 231, 248, 248, 256, 256, 269, 269, 283, 283, 288, 288, 303, 303, 343, 343, 356, 356, 435, 435, 449, 449, 454, 454, 479, 479, 503, 503, 520, 520, 533, 533, 548, 548, 806, 806, 808, 808, 811, 811, 837, 837, 886, 886, 892, 892, 906, 906, 926, 926], "q = (0, 1/2, 1/2)": [58, 58, 58, 58, 67, 67, 67, 67, 81, 81, 81, 81, 90, 90, 90, 90, 103, 103, 103, 103, 115, 115, 115, 115, 126, 126, 126, 126, 139, 139, 139, 139, 150, 150, 150, 150, 201, 201, 201, 201, 217, 217, 217, 217, 227, 227, 227, 227, 250, 250, 250, 250, 275, 275, 275, 275, 296, 296, 296, 296, 353, 353, 353, 353, 441, 441, 441, 441, 466, 466, 466, 466, 514, 514, 514, 514, 540, 540, 540, 540, 808, 808, 808, 808, 822, 822, 822, 822, 889, 889, 889, 889, 916, 916, 916, 916], "q = (1/2, 1/2, 1/2)": [66, 66, 66, 66, 78, 78, 78, 78, 90, 90, 90, 90, 93, 93, 93, 93, 104, 104, 104, 104, 118, 118, 118, 118, 127, 127, 127, 127, 150, 150, 150, 150, 172, 172, 172, 172, 186, 186, 186, 186, 220, 220, 220, 220, 237, 237, 237, 237, 250, 250, 250, 250, 281, 281, 281, 281, 294, 294, 294, 294, 339, 339, 339, 339, 434, 434, 434, 434, 449, 449, 449, 449, 525, 525, 525, 525, 545, 545, 545, 545, 809, 809, 809, 809, 818, 818, 818, 818, 886, 886, 886, 886, 920, 920, 920, 920], "q = (1/2, 1/2, 0)": [69, 69, 69, 69, 71, 71, 81, 81, 83, 83, 92, 92, 93, 93, 98, 98, 100, 100, 109, 109, 111, 111, 122, 122, 127, 127, 130, 130, 145, 145, 155, 155, 169, 169, 169, 169, 183, 183, 201, 201, 219, 219, 221, 221, 229, 229, 240, 240, 247, 247, 251, 251, 274, 274, 287, 287, 288, 288, 301, 301, 335, 335, 343, 343, 428, 428, 439, 439, 440, 440, 464, 464, 510, 510, 538, 538, 541, 541, 548, 548, 806, 806, 808, 808, 813, 813, 827, 827, 883, 883, 889, 889, 913, 913, 927, 927]}, "dispersion_cm-1": {"(ζ, 0, 0)": {"ζ = 0": [0, 0, 0, 48, 57, 57, 65, 66, 83, 84, 91, 94, 95, 96, 97, 98, 98, "…", 898, 898, 902, 931, 947], "ζ = 1/4*": [32, 34, 46, 50, 60, 68, 72, 76, 79, 87, 91, 91, 92, 95, 97, "…", 898, 900, 906, 920, 950], "ζ = 1/2": [46, 48, 58, 63, 63, 64, 65, 76, 82, 86, 87, 93, 96, 96, 98, "…", 897, 898, 911, 912, 953]}, "(0, ζ, 0)": {"ζ = 0": [0, 0, 0, 48, 57, 65, 66, 73, 83, 84, 91, 94, 95, 96, 97, 98, 98, 99, "…", 898, 898, 902, 902, 942], "ζ = 1/4*": [30, 31, 52, 60, 64, 64, 71, 78, 79, 81, 84, 90, 92, 92, 94, "…", 895, 900, 905, 914, 936], "ζ = 1/2": [55, 55, 57, 57, 75, 75, 75, 75, 79, 79, 86, 86, 86, 86, 89, 89, 100, 100, 104, 104, 109, 109, 116, 116, 118, 118, 127, 127, 134, 134, "…", 837, 837, 886, 886, 892, 892, 906, 906, 926, 926]}, "(0, 0, ζ)": {"ζ = 0": [0, 0, 0, 54, 57, 57, 65, 66, 83, 84, 91, 94, 95, 96, 97, 98, 98, "…", 898, 902, 902, 920, 931], "ζ = 1/4*": [20, 21, 37, 50, 57, 58, 58, 68, 78, 88, 91, 94, 95, 96, 97, "…", 898, 901, 901, 922, 930], "ζ = 1/2": [38, 38, 40, 40, 55, 55, 71, 71, 74, 74, 91, 91, 97, 97, 98, 98, 100, 100, 102, 102, 111, 111, 112, 112, 129, 129, 131, 131, 133, 133, "…", 825, 825, 891, 891, 900, 900, 900, 900, 926, 926]}}, "density_of_states": {"bin_width_cm-1": 50, "percent_of_modes": [1, 15, 17, 8, 10, 9, 5, 1, 5, 3, 7, 1, 0, 0, 0, 0, 8, 4, 4, 0]}, "mean_frequency_cm-1": 340, "mean_frequency_by_element_cm-1": {"La": 122, "Si": 570, "O": 451, "Te": 101}, "debye_temperature_of_the_mean_frequency_K": 653, "widest_gap_cm-1": 242, "branch_groups": [{"branches": 64, "range_cm-1": [0, 367], "kinetic_energy_percent": {"O": 38, "La": 37, "Te": 19}}, {"branches": 8, "range_cm-1": [406, 496], "kinetic_energy_percent": {"O": 88, "Si": 12}}, {"branches": 8, "range_cm-1": [503, 556], "kinetic_energy_percent": {"O": 80, "Si": 19}}, {"branches": 8, "range_cm-1": [798, 852], "kinetic_energy_percent": {"O": 78, "Si": 22}}, {"branches": 8, "range_cm-1": [881, 953], "kinetic_energy_percent": {"O": 54, "Si": 46}}], "zero_point_energy_meV_per_atom": 63.3, "vibrational_free_energy_meV_per_atom": {"50 K": 63, "100 K": 60, "200 K": 47, "298 K": 26, "600 K": -76, "1000 K": -265}, "vibrational_entropy_J_per_K_mol_atoms": {"50 K": 2.5, "100 K": 7.8, "200 K": 17.1, "298 K": 24.3, "600 K": 39.2, "1000 K": 51.3}, "isochoric_heat_capacity_J_per_K_mol_atoms": {"50 K": 5.0, "100 K": 10.5, "200 K": 16.3, "298 K": 19.3, "600 K": 23.0, "1000 K": 24.2}, "isochoric_specific_heat_at_298_K_J_per_g_K": 0.311, "mean_on_site_force_constant_N_per_m": {"La": 150, "Si": 687, "O": 246, "Te": 87}, "rms_displacement_along_one_axis_at_298_K_Å": {"La": 0.079, "Si": 0.067, "O": 0.084, "Te": 0.089}, "rms_displacement_along_one_axis_at_0_K_Å": {"La": 0.034, "Si": 0.041, "O": 0.056, "Te": 0.038}, "rms_displacement_by_axis_at_298_K_Å": {"La": {"a": 0.072, "b": 0.08, "c": 0.083}, "Si": {"a": 0.063, "b": 0.072, "c": 0.066}, "O": {"a": 0.082, "b": 0.088, "c": 0.083}, "Te": {"a": 0.078, "b": 0.1, "c": 0.089}}}, "ground_state": {"method": "r²SCAN", "program": "dft", "energy_above_hull_meV_per_atom": 0, "magnetic_order": "none"}, "notes_on_the_results": {"notes": ["The zone's boundary is listed only where a wave doubles the cell. The softest mode there has 54% of its kinetic energy on La and 33% on Te, and moves the atoms mostly along b."]}, "run_times": {"this_property": ["r²SCAN single point, 119 runs: from 20 s (32 atoms, 64 k-points) to 3.3 min (64 atoms, 32 k-points) on 16 vCPUs, summing to 2.3 h.", "r²SCAN DFPT permittivity and Born charges with their ground state (32 atoms, 36 k-points, further k-points of its own for the field's response): 43 s on 16 vCPUs (AMD EPYC).", "phonopy, phonon spectrum and thermal properties from given force constants (32 atoms): 6 s on 4 vCPUs (AMD EPYC).", "phonopy, phonon density of states from given force constants (32 atoms): 3 s on 4 vCPUs (AMD EPYC).", "phonopy, phonon dispersion from given force constants (32 atoms): 3 s on 4 vCPUs (AMD EPYC).", "Together these used 37 vCPU-hours."]}}